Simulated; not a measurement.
{"formula": "Hf2RhGe", "space_group": "P2_1/m", "property": "Bader charges", "method": {"name": "r²SCAN, with Bader's analysis of the density", "program": "our DFT code", "known_error": "In our tests on over 100 crystals, our DFT code's and VASP's mean charges of an element differed by 0.01 e in the median, and by about 0.3 e at most, in perchlorates, where our DFT code's match a calculation with all the electrons."}, "notes": ["A Bader charge is not an oxidation state: in a salt it's usually smaller, and in an alloy it also counts how the atoms share the space.", "Our own script averages the atoms' charges, and gives any maximum of the density on a bond between two like atoms of a non-metal or metalloid to those atoms.", "Electrons between the atoms, as in an electride, count as an atom's unless the density has a maximum there.", "The values leave out spin–orbit coupling."], "values": {"mean_charges_e": {"Hf": 1.61, "Rh": -1.86, "Ge": -1.35}, "mean_basin_volumes_Å3": {"Hf": 14.5, "Rh": 22.8, "Ge": 21.8}}, "structure": {"cell": {"a": 5.427, "b": 3.992, "c": 7.353, "beta": 112.74}, "sites": [["Hf", "2e", 0.1925, 0.25, 0.4134], ["Hf", "2e", 0.733, 0.25, 0.9357], ["Rh", "2e", 0.1362, 0.25, 0.7948], ["Ge", "2e", 0.6136, 0.25, 0.2938]], "relaxed_in": "r²SCAN", "starting_structure": "a guess, made by putting other elements into a known structure and scaling its cell"}, "ground_state": {"method": "r²SCAN", "program": "our DFT code", "energy_above_hull_meV_per_atom": 73, "magnetic_order": "none"}, "run_times": {"this_property": ["Our DFT code, r²SCAN single point with Bader charges (8 atoms, 630 k-points): 20 s on 16 vCPUs (AMD EPYC)."]}}